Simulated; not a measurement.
{"formula": "FrAs2", "space_group": "C2/m", "property": "effective masses", "method": {"name": "r²SCAN+rVV10 without spin–orbit coupling or phonons, as the bare bands' conductivity masses, averaged over each edge's carriers at 300 K", "program": "The DFT code and BoltzTraP2 26.3.1", "known_error": "In our tests against HSE06 with spin–orbit coupling, r²SCAN's mean masses were 8% off for the electrons of 12 semiconductors and 13% off for the holes of nine, which were mostly too light."}, "notes": ["A carrier's mass is the harmonic mean over directions.", "The distance to the next band is the least at one k-point, among the states within 0.1 eV of the edge.", "Coordinates of k are in the reciprocal axes of the conventional cell.", "The remaining notes are on the crystal's structure and ground state.", "Nearly all the compounds of Fr from which the hull is built are copies of like elements' compounds, so a missing competing phase is likelier than usual."], "caution": "The crystal's structure or ground state is in some doubt; see the notes after the results.", "values": {"electron_mass_mₑ": 0.23, "electron_masses_by_direction_mₑ": {"along b": 0.11, "at 2° from c": 0.29, "at 2° from the normal to the bc plane": 1.4}, "electron_density_of_states_mass_mₑ": 0.35, "effective_density_of_conduction_states_at_300_K_per_cm3": 5.1e+18, "conduction_bottom_at": "zone-boundary point k = (1, 0, −0.5)", "distance_to_the_next_conduction_band_eV": 0.34, "hole_mass_mₑ": 0.87, "hole_masses_by_direction_mₑ": {"at 4° from c": 0.4, "along b": 1.7, "at 4° from the normal to the bc plane": 2.5}, "hole_density_of_states_mass_mₑ": 1.5, "effective_density_of_valence_states_at_300_K_per_cm3": 4.7e+19, "valence_top_at": "near k = (0, 0.03, 0)", "distance_to_the_next_valence_band_eV": 0.78}, "structure": {"cell": {"a": 14.16, "b": 3.746, "c": 8.238, "beta": 108.1}, "sites": [["Fr", "4i", 0.1657, 0, 0.2023], ["As", "4i", 0.0834, 0, 0.6076], ["As", "4i", 0.4373, 0, 0.2112]], "relaxed_in": "r²SCAN+rVV10", "starting_structure": "a guess, made by putting other elements into another crystal's structure, with its cell estimated from like compounds, by learned potentials and a fit to DFT's volumes"}, "ground_state": {"method": "r²SCAN+rVV10", "program": "dft", "energy_above_hull_meV_per_atom": 37, "magnetic_order": "none"}, "notes_on_the_results": {"notes": ["The remaining notes are on the crystal's structure and ground state.", "At its size, the gap in r²SCAN+rVV10 is typically 20 to 40% too narrow, by our tests, and can be under half the real one."]}, "run_times": {"this_property": ["r²SCAN+rVV10 single point with band energies, 2 runs (6 atoms, 108 k-points): 25 s (bands at 1 k-point) and 42 s (bands at 86 k-points) on 4 vCPUs (Intel Xeon).", "r²SCAN+rVV10 single point with band energies, 4 runs (6 atoms, 108 k-points): from 18 s (bands at 258 k-points) to 31 s (bands at 320 k-points) on 16 vCPUs (Intel Xeon), summing to 1.7 min.", "BoltzTraP2, band interpolation and Boltzmann transport (6 atoms, 3 bands, 594 irreducible k-points): 6 s on 4 vCPUs (AMD EPYC).", "Together these used 32 vCPU-minutes."]}}